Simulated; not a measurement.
{"formula": "CaY4Se5", "space_group": "R-3m", "property": "orbital make-up of the electronic states", "method": {"name": "r²SCAN, with Löwdin's projections of the states", "program": "our DFT code", "known_error": "In our tests on 61 crystals, our DFT code and VASP agreed within 0.05 eV on a centre and 1 point on a share nine times in ten, but another choice of orbitals often changes a share by 10 to 60% of itself, and typically moves a centre by 0.1 eV, or by 0.3 for an early metal's d and 0.7 for a metal's p."}, "notes": ["Our DFT code projects the states on free atoms' orbitals, made orthogonal by Löwdin's method, and our own script averages over energy, so counts and shares are approximate.", "A shell's centre is the mean energy of the middle 80% of its filled states, over all its element's atoms, and its marks are the means around their 10% and 90% points. Its count includes its share of the bonds, so a formally empty shell has one too.", "Energies are from the Fermi level, and states are counted down to −17 eV. A shell may have gaps between its marks, so its centre is a mean and needn't be a level. Weight in a distant band can pull a mark far out, and the centre too.", "Densities of states are of both spins, and are converged to about 5%, except beside narrow peaks and in dips. Those at the Fermi level are averaged over about 0.1 eV, so beside a steep edge they take in its tail.", "The rest of the states lies in shells that aren't named, such as most elements' outer s, or in no orbital, as between the atoms. Most metals' empty p shells aren't projected on, so their neighbours' counts and shares take in part of that weight.", "The empty d shell of Ca is projected on for the shares, and not for the counts.", "The d shells of Ca and Y are wide enough to take in part of the neighbours' states, so their weight in the filled states and at the Fermi level can be too high.", "These states are calculated without spin–orbit coupling, which would split Se 4p."], "structure": {"cell": {"a": 4.102, "c": 49.981}, "sites": [["Ca", "3a", 0, 0, 0], ["Y", "6c", 0, 0, 0.201], ["Y", "6c", 0, 0, 0.4028], ["Se", "3b", 0, 0, 0.5], ["Se", "6c", 0, 0, 0.1008], ["Se", "6c", 0, 0, 0.2988]], "relaxed_in": "r²SCAN", "starting_structure": "a guess, made by putting other elements into another crystal's structure, and relaxing or resizing it with learned potentials"}, "values": {"filled_shells": {"Y 4d": {"electrons_per_atom": 2.2, "centre_eV": null, "lower_mark_eV": null, "upper_mark_eV": -0.3}, "Se 4p": {"electrons_per_atom": 4.8, "centre_eV": -5.11, "lower_mark_eV": -6.3, "upper_mark_eV": -4.1}}, "states_at_the_fermi_level_per_eV_per_atom": 0.37, "mean_states_per_eV_per_atom_in_ranges_from_the_fermi_level": {"−1.5 to 0 eV": 0.24, "−0.3 to 0 eV": 0.32, "0 to 0.3 eV": 0.45, "0 to 1.5 eV": 0.63}, "shares_at_the_fermi_level_percent": {"Y 4d": 79, "Se 4p": 8, "Ca 3d": 5, "the rest": 7}, "states_at_the_fermi_level_per_eV_per_atom_of_its_element": {"Ca 3d": 0.19, "Y 4d": 0.73, "Se 4p": 0.058}}, "ground_state": {"method": "r²SCAN", "program": "our DFT code", "energy_above_hull_meV_per_atom": 1, "magnetic_order": "none"}, "notes_on_the_results": {"notes": ["Part of Y 4d lies far down, among the s bands, which pull its lower mark down to −10.9 eV, and can pull its centre too, which comes out at −3.80 eV, so neither is given as a value.", "Within 1.5 eV of the Fermi level the density of states, per eV and atom and averaged over about 0.1 eV, is highest (0.97) at the upper end of that range. Within 1.5 eV of the Fermi level it is lowest (0.11) at the lower end of that range."]}, "run_times": {"this_property": ["Our DFT code, r²SCAN single point with density of states, 2 runs (10 atoms, 10×10×10 k-mesh, 19×19×19 k-mesh for the density of states): 72 to 81 s each on 16 vCPUs (AMD EPYC).", "Of these, the runs added for the analysis of the shells (methods run: r²SCAN) used 19 vCPU-minutes.", "Of these, the runs added for the analysis of the Fermi level (methods run: r²SCAN) used 22 vCPU-minutes.", "A calculation may also rest on runs that weren't added for it."]}}